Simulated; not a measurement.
{"series": "Adsorption of SiH2Cl2 on anatase TiO₂(001)", "what_changes": "how the surface is ended", "about": "These values are gathered from the members' own records, and the series may have further members that aren't given here. A pair of members is compared in the methods that have both. The methods disagree on it if two put it in opposite orders, each by more than any stated margin, and it's otherwise too close to tell if one is within that margin. Signs are counted likewise. A percentage is null where the mean size is within the margin. Agreement between methods doesn't show that they're right.", "quantities": [{"quantity": "adsorption energy, in eV", "methods_and_checks": ["Plane-wave PAW DFT, with one adsorbate in a periodic slab's cell. A learned potential proposed the poses, r²SCAN+rVV10 relaxed the best, and the other functionals took its lowest structure, which they relaxed again on metals and left as it was elsewhere, so another form may be lower in them. Each value is for the lowest structure found in which the adsorbate stays whole, counted from the clean slab and the free adsorbate, and is negative for binding. A member that reacted in every start, or in effect in its lowest structure, is missing. Reactions weren't searched for and no barrier was calculated, so a member with no remark on a lower product may be only metastable too. Members can also differ in their cell, as each one's coverage shows, and unlike surfaces in their slab's thickness and in how fully they're ended."], "members": [{"member": "bare anatase TiO₂(001)", "note": "0.8 per nm²; Cl bonded to the surface's Ti at 2.41 Å, with 1 Si–Cl bond much stretched; counted from a metastable form of the clean slab; the search also met a lower product of a reaction, at -2.68 eV in r²SCAN+rVV10; its class is unchecked against measurements; its own record has a doubt", "r²SCAN+rVV10": -2.0, "rev-vdW-DF2": -1.63, "RPBE-D3": -1.42, "HSE06-D3": -2.21, "ωB97M-V": -1.9}, {"member": "fluorinated anatase TiO₂(001), with 4.7 terminal F per nm²", "note": "0.8 per nm²; Cl bonded to the surface's Ti at 2.36 Å, with 1 Si–Cl bond much stretched; the search also met a lower product of a reaction, at -0.92 eV in r²SCAN+rVV10; its class is unchecked against measurements; its own record has a doubt", "r²SCAN+rVV10": -0.88, "rev-vdW-DF2": -0.57, "RPBE-D3": -0.36, "HSE06-D3": -0.91, "ωB97M-V": -0.84}, {"member": "hydroxylated anatase TiO₂(001), with 4.7 terminal OH per nm²", "note": "0.8 per nm²; Cl bonded to the surface's Ti at 2.43 Å, hydrogen-bonded, with 1 Si–Cl bond much stretched; its class is unchecked against measurements; its own record has a doubt", "r²SCAN+rVV10": -0.82, "rev-vdW-DF2": -0.52, "RPBE-D3": -0.35, "HSE06-D3": -0.89, "ωB97M-V": -0.82}], "agreement": {"margin": 0.05, "all methods": {"on_each_member's_sign": {"agree": 3, "disagree": 0}, "on_each_pair's_order": {"agree": 2, "disagree": 0, "too_close_to_tell": 1}}, "rev-vdW-DF2 against r²SCAN+rVV10": {"on_each_member's_sign": {"agree": 3, "disagree": 0}, "on_each_pair's_order": {"agree": 2, "disagree": 0, "too_close_to_tell": 1}, "mean_difference": 0.327, "mean_absolute_difference_as_percent_of_the_mean_size": 26.5, "mean_absolute_difference_in_changes_between_members_as_percent_of_their_mean_size": 5.9}, "RPBE-D3 against r²SCAN+rVV10": {"on_each_member's_sign": {"agree": 3, "disagree": 0}, "on_each_pair's_order": {"agree": 2, "disagree": 0, "too_close_to_tell": 1}, "mean_difference": 0.523, "mean_absolute_difference_as_percent_of_the_mean_size": 42.4, "mean_absolute_difference_in_changes_between_members_as_percent_of_their_mean_size": 9.3}, "HSE06-D3 against r²SCAN+rVV10": {"on_each_member's_sign": {"agree": 3, "disagree": 0}, "on_each_pair's_order": {"agree": 2, "disagree": 0, "too_close_to_tell": 1}, "mean_difference": -0.103, "mean_absolute_difference_as_percent_of_the_mean_size": 8.4, "mean_absolute_difference_in_changes_between_members_as_percent_of_their_mean_size": 15.3}, "ωB97M-V against r²SCAN+rVV10": {"on_each_member's_sign": {"agree": 3, "disagree": 0}, "on_each_pair's_order": {"agree": 2, "disagree": 0, "too_close_to_tell": 1}, "mean_difference": 0.0467, "mean_absolute_difference_as_percent_of_the_mean_size": 3.8, "mean_absolute_difference_in_changes_between_members_as_percent_of_their_mean_size": 8.5}}}]}